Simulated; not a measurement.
{"formula": "CeHgSbO", "space_group": "P4/nmm", "property": "band gap", "method": {"name": "HSE06, without phonons or spin–orbit coupling", "program": "dft", "known_error": "We have no test on such magnets, and in our tests on 44 magnetic insulators of 3d metals HSE06 missed the measured gap by 0.7 eV on average."}, "notes": ["The least direct gap is taken within one spin.", "Spin–orbit coupling, which is left out, splits a partly filled f shell, and may change this gap markedly.", "The remaining notes are on the crystal's structure and ground state.", "r²SCAN leaves the 4f electron of trivalent Ce at the Fermi level, which can make an insulator a metal. A partly filled 4f shell has several states in r²SCAN, and a calculation can end in one that is up to 0.1 eV per atom above the lowest.", "r²SCAN can choose the wrong magnetic order, or give one to a crystal that really has none."], "caution": "The crystal's structure or ground state is in some doubt; see the notes after the results.", "structure": {"origin_choice": 2, "cell": {"a": 4.32, "c": 9.779}, "sites": [["Ce", "2c", 0.25, 0.25, 0.3893], ["Hg", "2a", 0.75, 0.25, 0], ["Sb", "2c", 0.25, 0.25, 0.7967], ["O", "2b", 0.75, 0.25, 0.5]], "relaxed_in": "r²SCAN", "starting_structure": "a guess, made by putting other elements into a known structure and scaling its cell"}, "values": {"band_gap_eV": 0.45, "gap_type": "between opposite spins", "valence_top_at": "Γ", "conduction_bottom_at": "M", "least_direct_gap_eV": 0.49, "least_direct_gap_at": "Γ", "band_gap_with_spin_orbit_eV": null}, "ground_state": {"method": "r²SCAN", "program": "dft", "energy_above_hull_meV_per_atom": 133, "band_gap_eV": 0.11, "band_gap_with_spin_orbit_eV": 0.1, "magnetic_order": "ferromagnetic", "kind_of_order_is_decided_in_this_method": false}, "notes_on_the_results": {"notes": ["The valence top is in the minority spin, and the conduction bottom in the other.", "HSE06 with spin–orbit coupling isn't set up here for magnets. The change that the coupling makes in r²SCAN would leave a gap of 0.44 eV, but what it does to this partly filled shell there needn't hold in HSE06.", "The remaining notes are on the crystal's structure and ground state.", "A distortion to a lower symmetry strains the crystal by up to 1.6% and shifts atoms by up to 0.06 Å, which is averaged out in the structure that is given."]}, "run_times": {"this_property": ["HSE06 single point with band energies, 5 runs (8 atoms, 50 k-points, spin-polarised): from 3.7 min to 18 min (both of those: bands at 11 k-points) on 16 vCPUs, summing to 46 min.", "PBEsol+U single point, 2 runs (8 atoms, 18 k-points, spin-polarised): 6 to 47 s each on 4 vCPUs (AMD EPYC).", "PBEsol+U search for the lowest filling of the orbitals (8 atoms, 18 k-points, spin-polarised, light settings): 13 s on 4 vCPUs (AMD EPYC).", "Together these used 12 vCPU-hours."]}}